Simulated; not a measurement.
{"material": "C222₁ Y₃TaO₇(010) on P-43m Cu₃TaS₄(100)", "family": "junctions of semiconductors and insulators", "design": {"substrate": "Cu3TaS4", "film": "Y3TaO7", "fit": 1}, "method": "One abrupt interface between two stoichiometric slabs in vacuum, at 0 K, with the film strained to the substrate. Indices are on the axes of each space group's standard setting. Each crystal was relaxed beforehand in r²SCAN+rVV10 in VASP. The learned potential PET-MAD ranked its faces and endings, and with D3 chose the arrangement, and but for magnetic metals and some other magnets set the film's thinning and inner displacements and each slab's far face, which DFT holds as they are. r²SCAN+rVV10 in our DFT code (PAW, 480 eV, dipole correction) relaxed up to 6 Å on each side of the interface, and the same atoms of each slab alone, for up to three pairs of endings. The values are those of the pair with the highest work of separation less the cost of its two cuts, which is the potential's less what the bare slabs gain in DFT. That pair's bare substrate is then looked up in a table, made once beforehand, of the slabs that this library's calculations relaxed for the same cut of that face. The lowest in the same cell and on the same k-mesh is taken, unless one on another mesh, or in a smaller cell that tiles this one, is clearly lower. Any with more paired anions is passed over. The table's slab is run as it stands, in this cell and on this k-mesh, and here it's 0.26 J/m² lower than the search's own. So the work of separation, the substrate's bare levels and the dipole are that slab's. The bare film is the search's own, and may not be its lowest. The field that carries the joined cell's band edges to the interface is still fitted with the search's own slab. Band edges are those of the unstrained bulk crystals in HSE06, plus any spin–orbit shift, lined up by the atoms' potentials in each slab's middle, and followed to the interface along any field there. The spin–orbit shifts of Cu₃TaS₄ and Y₃TaO₇ are from r²SCAN in VASP.", "check_against_measurements": {"summary": "The valence offsets were compared with published measurements on 103 pairs, whatever face was measured, and the conduction offsets on 40, many of them derived from measured gaps. They were 0.91 and 0.93 eV off (root mean square). Half of the valence offsets were within 0.38 eV, but 19 missed by over 1 eV, and the worst by 3.9 eV. Sorted afterwards, those with a face that is said to be made neutral by a partly filled plane, or with a warning of a field, did no better than predicting no change, and those with a gap of over 6 eV were about 1.2 eV off. The work and the dipole are unchecked. About a fifth of the library was added after this comparison: most of its magnets, ordered alloys and semimetals, every crystal of over 24 atoms, and those with Pr, Nd or a noble gas.", "properties": {"valence offset": {"bar": "missed, with a mean error in a change of 0.92 eV, against a bar of 0.35 and 1.76 for predicting no change", "least_change_taken_as_resolved": "0.95 eV"}, "conduction offset": {"bar": "missed, with a mean error in a change of 0.70 eV, against a bar of 0.35 and 1.42 for predicting no change", "least_change_taken_as_resolved": "0.95 eV"}}}, "warnings": ["Nothing tests how far the two crystals would react in time, or whether this interface could be grown. Other faces, endings or oxygen contents can give very different values."], "caution": "Some of these results are doubtful; see the notes after them.", "substrate": {"formula": "Cu3TaS4", "space_group": "P-43m", "lattice_lengths_A": [5.448, 5.448, 5.448], "face": "(100)", "cells_in_the_ending": 2, "outer_planes_before_relaxing": "Cu, S₄ at 1.4 Å, Cu₄Ta₂ at 2.7 Å", "on_the_relaxed_bare_face": "each element's outermost atom lies at a depth of 0.0 Å for S, 1.3 Å for Ta and 1.3 Å for Cu", "hse06_gap_eV": 2.85, "r2scan_rvv10_gap_without_spin_orbit_coupling_eV": 2.06, "spin_orbit_coupling_included": true, "bare_ionisation_energy_eV": 6.71, "bare_electron_affinity_eV": 3.87}, "film": {"formula": "Y3TaO7", "space_group": "C222_1", "lattice_lengths_A": [7.451, 10.467, 7.424], "face": "(010)", "cells_in_the_ending": 1, "outer_planes_before_relaxing": "O, Y₂ at 1.3 Å, O₅ at 2.5 Å (the cut goes through a plane of O₆, and leaves it partly filled, with O)", "on_the_relaxed_bare_face": "each element's outermost atom lies at a depth of 0.0 Å for O, 1.2 Å for Y and 3.4 Å for Ta", "note": "The lattice lengths are the unstrained crystal's, and the bare levels the strained film's.", "hse06_gap_eV": 5.07, "r2scan_rvv10_gap_without_spin_orbit_coupling_eV": 4.06, "spin_orbit_coupling_included": true, "bare_ionisation_energy_eV": 7.18, "bare_electron_affinity_eV": 2.11}, "fit": "1 cell of Y₃TaO₇(010) on 2 of Cu₃TaS₄(100), with [001] along [011], in 59.4 Å² and 152 atoms; the film is strained by +3.8% and +3.4% in the plane and −2.2% along its normal", "values": {"valence_offset_eV": -2.38, "conduction_offset_eV": -0.16, "work_of_separation_J_per_m2": 0.72, "shortest_distance_across_A": 1.96, "interface_dipole_eV": -1.91, "alignment": "staggered (type II), with the lower conduction edge in Y₃TaO₇ and the higher valence edge in Cu₃TaS₄"}, "standard_errors": {}, "definitions": {"valence_offset_eV": "The film's valence edge less the substrate's.", "conduction_offset_eV": "The film's conduction edge less the substrate's.", "work_of_separation_J_per_m2": "The energy to part the interface into two relaxed slabs, with the film still strained.", "shortest_distance_across_A": "The shortest distance between an atom of the substrate and one of the film.", "interface_dipole_eV": "How far joining raises the film's levels against the substrate's, from where a common vacuum level puts them."}, "search": ["the learned potential PET-MAD, with D3's dispersion, relaxed 32 placings, and has a work of separation of 1.13 J/m² for this one, against its own bare slabs", "Cu₃TaS₄(100) is made neutral by a partly filled outer plane, and ends, before relaxing and in 2 cells of its face, in Cu, S₄ at 1.4 Å, Cu₄Ta₂ at 2.7 Å", "Y₃TaO₇ ends, before relaxing and in one cell of its face, in O, Y₂ at 1.3 Å, O₅ at 2.5 Å (the cut goes through a plane of O₆, and leaves it partly filled, with O)", "Y₃TaO₇ is chiral, and the search may have laid it in either hand"], "other_endings": [], "bonding": "shortest distance across 1.96 Å (O–Cu, the film's atom first); contacts within 1.17 times their covalent radii and 0.7 Å of both atoms' shortest: O–Cu 1.7 per nm² at 1.96 Å, O–Ta 1.7 per nm² at 2.01 Å, Y–S 5.1 per nm² at 2.70–3.26 Å", "structure": {"cell_A": [[5.448, 5.448, 0.0], [-5.448, 5.448, 0.0], [0.0, 0.0, 57.6]], "symbols": "Cu S S S S Cu Cu Ta Cu Cu Ta S S S S Cu Cu S S S S Cu Cu Ta Cu Cu Ta S S S S Cu Cu S S S S Cu Cu Ta Cu Cu Ta S S S S Cu Cu S S S S Cu Cu Ta Cu Cu Ta S S S S Cu O Y Y O O O O O O Y Y Ta Ta O O O O O O O Y Y Y Y O O O O O O O Y Y Ta Ta O O O O O O O Y Y Y Y O O O O O O O Y Y Ta Ta O O O O O O O Y Y Y Y O O O O O O O Y Y Ta Ta O O O O O O Y Y O", "substrate_atoms": 64, "positions_from_the_learned_potential_A": [[2.72, 2.73, 7.24], [-1.38, 9.51, 8.4], [1.38, 1.38, 8.4], [-1.34, 4.11, 8.4], [1.34, 6.79, 8.39], [0.0, 8.09, 9.73], [2.64, 5.45, 9.73], [-2.72, 8.17, 9.77], [0.0, 2.8, 9.73], [-2.65, 5.45, 9.73], [-2.72, 2.72, 9.58], [1.39, 4.05, 11.09], [-1.4, 6.84, 11.09], [1.41, 9.48, 10.98], [4.03, 6.86, 10.98], [2.72, 2.72, 12.46], [2.72, 8.17, 12.39], [4.06, 4.06, 13.81], [1.39, 1.39, 13.81], [-1.39, 4.06, 13.81], [1.39, 6.84, 13.81], [-0.0, 8.17, 15.14], [2.72, 5.45, 15.14], [-2.72, 8.17, 15.14], [0.0, 2.72, 15.14], [-2.72, 5.45, 15.14], [-2.72, 2.72, 15.14], [1.39, 4.06, 16.48], [-1.39, 6.84, 16.48], [-4.06, 4.06, 16.48], [-1.39, 1.39, 16.48], [-2.72, 8.17, 17.87], [-2.72, 2.72, 17.87], [4.06, 4.06, 19.26], [1.39, 1.39, 19.26], [-1.39, 4.06, 19.26], [1.39, 6.84, 19.26], [-0.0, 8.17, 20.59], [2.72, 5.45, 20.59], [-2.72, 8.17, 20.59], [0.0, 2.72, 20.59], [-2.72, 5.45, 20.59], [-2.72, 2.72, 20.59], [1.39, 4.06, 21.93], [-1.39, 6.84, 21.93], [-4.06, 4.06, 21.93], [-1.39, 1.39, 21.93], [2.66, 2.75, 23.4], [-2.7, 2.7, 23.25], [3.9, 4.11, 24.81], [1.36, 1.55, 24.84], [-1.38, 3.94, 24.6], [1.46, 6.81, 24.55], [-0.03, 8.09, 25.62], [2.54, 5.51, 26.07], [-2.61, 8.22, 26.39], [-0.11, 2.68, 26.11], [-2.79, 5.43, 25.66], [2.62, 8.23, 25.97], [1.08, 4.2, 27.25], [-1.1, 6.39, 26.75], [1.15, 9.67, 26.97], [3.71, 7.04, 27.66], [2.19, 8.54, 28.63], [-1.52, 3.04, 50.36], [-0.31, 1.92, 49.12], [-2.74, 4.15, 49.12], [-4.24, 5.76, 48.4], [1.01, 3.44, 48.17], [1.4, 8.07, 48.18], [3.7, 5.95, 48.16], [-1.29, 5.56, 48.16], [-1.52, 3.04, 47.47], [-0.31, 10.19, 46.89], [-2.74, 6.77, 46.9], [2.51, 7.11, 47.0], [-0.11, 4.41, 47.0], [1.2, 5.76, 46.32], [-1.41, 5.42, 45.62], [3.81, 6.11, 45.62], [1.89, 8.22, 45.53], [0.51, 3.31, 45.52], [-1.52, 8.48, 45.9], [-4.25, 5.76, 45.55], [-0.02, 7.05, 44.58], [2.42, 4.47, 44.58], [-2.9, 4.49, 44.21], [-0.14, 1.59, 44.21], [1.2, 5.76, 43.26], [-1.52, 3.04, 43.14], [-1.69, 6.37, 43.14], [4.1, 5.15, 43.14], [0.82, 8.61, 43.09], [1.58, 2.91, 43.09], [-4.25, 5.76, 42.46], [2.35, 7.33, 41.82], [0.05, 4.19, 41.82], [-0.17, 9.85, 41.82], [-2.87, 7.12, 41.82], [-1.52, 8.48, 41.18], [1.32, 2.68, 40.55], [1.08, 8.85, 40.55], [4.58, 5.57, 40.47], [-2.18, 5.95, 40.47], [1.2, 5.76, 40.49], [-1.52, 3.04, 40.38], [2.7, 4.34, 39.44], [-0.29, 7.18, 39.44], [-0.21, 1.81, 39.08], [-2.84, 4.26, 39.08], [-1.52, 8.48, 38.14], [-4.25, 5.76, 38.02], [1.03, 3.65, 38.03], [1.37, 7.88, 38.02], [3.55, 5.88, 37.97], [-1.14, 5.64, 37.98], [-1.52, 3.04, 37.34], [-0.37, 10.05, 36.71], [-2.68, 6.91, 36.71], [2.56, 7.13, 36.7], [-0.15, 4.39, 36.7], [1.2, 5.76, 36.06], [-1.4, 5.4, 35.43], [3.81, 6.13, 35.43], [1.85, 8.29, 35.35], [0.55, 3.23, 35.35], [-1.52, 8.49, 35.37], [-4.25, 5.76, 35.26], [-0.06, 7.11, 34.29], [2.47, 4.42, 34.38], [-2.94, 4.54, 33.93], [-0.09, 1.53, 33.96], [1.28, 5.78, 33.04], [-1.52, 3.04, 32.66], [-1.69, 6.36, 32.85], [4.27, 4.95, 33.1], [0.86, 8.6, 32.83], [1.59, 2.9, 32.96], [-4.26, 5.79, 32.17], [2.23, 7.28, 31.6], [0.18, 4.3, 31.76], [-0.2, 9.91, 31.57], [-2.92, 7.12, 31.49], [-1.47, 8.49, 30.99], [1.39, 2.94, 30.44], [1.09, 8.74, 30.22], [4.16, 5.68, 30.58], [-2.16, 6.08, 30.14], [1.01, 5.85, 30.29], [2.63, 4.5, 29.43], [-0.5, 7.22, 29.27], [-1.7, 8.72, 28.1]], "relaxed_positions_A": [[2.72, 2.73, 7.24], [-1.38, 9.51, 8.4], [1.38, 1.38, 8.4], [-1.34, 4.11, 8.4], [1.34, 6.79, 8.39], [0.0, 8.09, 9.73], [2.64, 5.45, 9.73], [-2.72, 8.17, 9.77], [0.0, 2.8, 9.73], [-2.65, 5.45, 9.73], [-2.72, 2.72, 9.58], [1.39, 4.05, 11.09], [-1.4, 6.84, 11.09], [1.41, 9.48, 10.98], [4.03, 6.86, 10.98], [2.72, 2.72, 12.46], [2.72, 8.17, 12.39], [4.06, 4.06, 13.81], [1.39, 1.39, 13.81], [-1.39, 4.06, 13.81], [1.39, 6.84, 13.81], [0.0, 8.17, 15.14], [2.72, 5.45, 15.14], [-2.72, 8.17, 15.14], [0.0, 2.72, 15.14], [-2.72, 5.45, 15.14], [-2.72, 2.72, 15.14], [1.39, 4.06, 16.48], [-1.39, 6.84, 16.48], [-4.06, 4.06, 16.48], [-1.39, 1.39, 16.48], [-2.72, 8.17, 17.87], [-2.72, 2.72, 17.87], [4.06, 4.06, 19.26], [1.39, 1.39, 19.26], [-1.39, 4.06, 19.26], [1.39, 6.84, 19.26], [0.0, 8.17, 20.59], [2.72, 5.45, 20.59], [-2.72, 8.17, 20.59], [0.0, 2.72, 20.59], [-2.72, 5.45, 20.59], [-2.72, 2.72, 20.59], [1.39, 4.06, 21.93], [-1.39, 6.84, 21.93], [-4.06, 4.06, 21.93], [-1.39, 1.39, 21.93], [2.65, 2.78, 23.42], [-2.7, 2.68, 23.26], [3.91, 4.11, 24.82], [1.35, 1.55, 24.83], [-1.41, 3.94, 24.61], [1.43, 6.8, 24.52], [-0.05, 8.05, 25.64], [2.47, 5.46, 26.0], [-2.62, 8.21, 26.4], [-0.13, 2.7, 26.1], [-2.82, 5.42, 25.72], [2.61, 8.2, 25.97], [1.06, 4.21, 27.25], [-1.11, 6.38, 26.79], [1.14, 9.64, 27.01], [3.69, 7.06, 27.68], [2.21, 8.55, 28.66], [-1.5, 3.06, 50.37], [-0.29, 1.94, 49.13], [-2.72, 4.17, 49.13], [-4.23, 5.78, 48.41], [1.02, 3.46, 48.18], [1.41, 8.09, 48.19], [3.71, 5.97, 48.17], [-1.28, 5.58, 48.17], [-1.51, 3.06, 47.48], [-0.29, 10.21, 46.9], [-2.73, 6.79, 46.91], [2.53, 7.13, 47.01], [-0.1, 4.43, 47.01], [1.21, 5.78, 46.33], [-1.39, 5.43, 45.63], [3.82, 6.13, 45.63], [1.9, 8.24, 45.54], [0.52, 3.33, 45.53], [-1.51, 8.5, 45.91], [-4.23, 5.78, 45.56], [-0.01, 7.07, 44.6], [2.43, 4.49, 44.59], [-2.89, 4.51, 44.22], [-0.13, 1.61, 44.22], [1.21, 5.78, 43.27], [-1.51, 3.06, 43.15], [-1.68, 6.39, 43.15], [4.11, 5.17, 43.15], [0.83, 8.63, 43.1], [1.6, 2.93, 43.11], [-4.23, 5.78, 42.47], [2.37, 7.35, 41.83], [0.06, 4.21, 41.83], [-0.16, 9.87, 41.83], [-2.86, 7.14, 41.83], [-1.51, 8.5, 41.19], [1.33, 2.7, 40.56], [1.1, 8.87, 40.56], [4.59, 5.59, 40.48], [-2.16, 5.97, 40.48], [1.21, 5.78, 40.5], [-1.51, 3.06, 40.39], [2.71, 4.36, 39.45], [-0.28, 7.2, 39.45], [-0.19, 1.83, 39.09], [-2.82, 4.28, 39.09], [-1.51, 8.5, 38.15], [-4.23, 5.78, 38.03], [1.04, 3.67, 38.04], [1.38, 7.9, 38.03], [3.56, 5.9, 37.99], [-1.13, 5.66, 37.99], [-1.51, 3.06, 37.35], [-0.36, 10.07, 36.72], [-2.66, 6.93, 36.72], [2.57, 7.15, 36.71], [-0.14, 4.41, 36.71], [1.21, 5.78, 36.08], [-1.39, 5.42, 35.44], [3.82, 6.14, 35.44], [1.87, 8.31, 35.36], [0.56, 3.25, 35.36], [-1.51, 8.51, 35.39], [-4.23, 5.78, 35.27], [-0.06, 7.12, 34.31], [2.48, 4.44, 34.39], [-2.93, 4.57, 33.93], [-0.08, 1.54, 33.96], [1.29, 5.8, 33.06], [-1.52, 3.06, 32.69], [-1.69, 6.38, 32.89], [4.28, 4.98, 33.11], [0.86, 8.62, 32.85], [1.6, 2.92, 32.98], [-4.25, 5.8, 32.18], [2.23, 7.31, 31.62], [0.18, 4.32, 31.78], [-0.19, 9.92, 31.57], [-2.91, 7.15, 31.52], [-1.47, 8.5, 31.02], [1.4, 2.96, 30.47], [1.09, 8.77, 30.25], [4.17, 5.69, 30.59], [-2.16, 6.09, 30.18], [1.01, 5.87, 30.33], [2.63, 4.52, 29.44], [-0.51, 7.22, 29.28], [-1.74, 8.71, 28.14]], "largest_force_eV_per_A": 0.016}, "notes_on_the_results": {"warnings": ["Cu₃TaS₄'s bare levels, and so the dipole, are those of its partly filled plane, and may be far from a real surface's. So may the line-up, where the crystals hardly bond.", "The slab of Y₃TaO₇ carries a field, by which its levels are put 0.13 eV higher at the interface than in its middle. The values are less sure for that.", "In the slab of Y₃TaO₇, the elements' potentials have shifted from the bulk's by amounts that differ by 0.33 eV, and their mean places its edges.", "Y₃TaO₇'s bare levels, and so the dipole, are those of its partly filled plane, and may be far from a real surface's. So may the line-up, where the crystals hardly bond.", "Alone, the slab of Cu₃TaS₄ has rearranged, moving an atom of Cu by 3.9 Å. Its bare levels are that slab's, and the work is measured against it.", "The method joins the film to the table's slab again only where under 0.5 J/m² of work is left, so this joined cell is the search's own, and may not be the lowest. A lower one would have a higher work, and could have another line-up and dipole.", "The comparison with measurements had each search's own bare slabs and joined cell, so it doesn't test a work that is found this way."]}, "run_times": ["structure search with the learned potential PET-MAD and D3 (152 atoms): 394 s on 16 vCPUs (AMD EPYC).", "r²SCAN+rVV10 potentials and edges of a bulk crystal in our DFT code, 2 runs (8 to 22 atoms): 9 to 15 s each on 16 vCPUs (AMD EPYC).", "HSE06 band edges of a bulk crystal in our DFT code (8 atoms): 15 s on 16 vCPUs (AMD EPYC).", "HSE06 band edges of a bulk crystal in our DFT code (22 atoms): 13 s on 60 vCPUs (AMD EPYC).", "r²SCAN+rVV10 relaxation of a slab in our DFT code, 3 runs (64 to 152 atoms): 44 to 553 s each on 16 vCPUs (AMD EPYC, Intel Xeon).", "r²SCAN+rVV10 single point of a slab in our DFT code, 3 runs (64 to 152 atoms): 66 to 596 s each on 16 vCPUs (AMD EPYC, Intel Xeon).", "r²SCAN+rVV10 single point of the table's slab in our DFT code (64 atoms): 142 s on 16 vCPUs (Intel Xeon).", "HSE06 band edges of Cu₃TaS₄, at listed points and over the zone, in our DFT code (8 atoms): 20 s on 16 vCPUs (AMD EPYC).", "HSE06 band edges of Y₃TaO₇, at listed points and over the zone, in our DFT code (22 atoms): 29 s on 16 vCPUs (Intel Xeon)."]}